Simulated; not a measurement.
{"material": "C2/c Nb₂O₅(100) on P6₃/mmc MoSe₂(0001)", "family": "junctions of semiconductors and insulators", "design": {"substrate": "MoSe2", "film": "Nb2O5", "fit": 1}, "method": "One abrupt interface between two stoichiometric slabs in vacuum, at 0 K, with the film strained to the substrate. Indices are on the axes of each space group's standard setting. Each crystal was relaxed beforehand in r²SCAN+rVV10 in VASP. The learned potential PET-MAD ranked its faces and endings, and with D3 chose the arrangement, and but for magnetic metals and some other magnets set the film's thinning and inner displacements and each slab's far face, which DFT holds as they are. r²SCAN+rVV10 in our DFT code (PAW, 480 eV, dipole correction) relaxed up to 6 Å on each side of the interface, and the same atoms of each slab alone, for up to three pairs of endings. The values are those of the pair with the highest work of separation less the cost of its two cuts, which is the potential's less what the bare slabs gain in DFT. Band edges are those of the unstrained bulk crystals in HSE06, plus any spin–orbit shift from r²SCAN in VASP, lined up by the atoms' potentials in each slab's middle, and followed to the interface along any field there.", "check_against_measurements": {"summary": "The valence offsets were compared with published measurements on 103 pairs, whatever face was measured, and the conduction offsets on 40, many of them derived from measured gaps. They were 0.91 and 0.93 eV off (root mean square). Half of the valence offsets were within 0.38 eV, but 19 missed by over 1 eV, and the worst by 3.9 eV. Sorted afterwards, those with a face that is said to be made neutral by a partly filled plane, or with a warning of a field, did no better than predicting no change, and those with a gap of over 6 eV were about 1.2 eV off. The work and the dipole are unchecked. About a fifth of the library was added after this comparison: most of its magnets, ordered alloys and semimetals, every crystal of over 24 atoms, and those with Pr, Nd or a noble gas.", "properties": {"valence offset": {"bar": "missed, with a mean error in a change of 0.92 eV, against a bar of 0.35 and 1.76 for predicting no change", "least_change_taken_as_resolved": "0.95 eV"}, "conduction offset": {"bar": "missed, with a mean error in a change of 0.70 eV, against a bar of 0.35 and 1.42 for predicting no change", "least_change_taken_as_resolved": "0.95 eV"}}}, "known_limit": "Our DFT code often warns that a k-mesh, which is shifted off Γ, lacks the crystal's symmetry. For 107 bulk crystals with that warning, the HSE06 gaps were within 0.1 eV of VASP's. Its effect on the slabs is untested.", "warnings": ["Nothing tests how far the two crystals would react in time, or whether this interface could be grown. Other faces, endings or oxygen contents can give very different values."], "substrate": {"formula": "MoSe2", "space_group": "P6_3/mmc", "lattice_lengths_A": [3.31, 3.31, 13.126], "face": "(0001)", "cells_in_the_ending": 1, "outer_planes_before_relaxing": "Se, Mo at 1.7 Å", "on_the_relaxed_bare_face": "each element's outermost atom lies at a depth of 0.0 Å for Se and 1.7 Å for Mo", "hse06_gap_eV": 1.4, "r2scan_rvv10_gap_without_spin_orbit_coupling_eV": 1.0, "spin_orbit_coupling_included": true, "bare_ionisation_energy_eV": 5.4, "bare_electron_affinity_eV": 4.0}, "film": {"formula": "Nb2O5", "space_group": "C2/c", "lattice_lengths_A": [12.77, 4.868, 5.545], "face": "(100)", "cells_in_the_ending": 1, "outer_planes_before_relaxing": "O₂, Nb₂ at 0.8 Å, O₂ at 1.2 Å, O₂ at 2.5 Å", "on_the_relaxed_bare_face": "each element's outermost atom lies at a depth of 0.0 Å for O and 0.7 Å for Nb", "note": "The lattice lengths are the unstrained crystal's, and the bare levels the strained film's.", "hse06_gap_eV": 4.11, "r2scan_rvv10_gap_without_spin_orbit_coupling_eV": 3.09, "spin_orbit_coupling_included": true, "bare_ionisation_energy_eV": 8.59, "bare_electron_affinity_eV": 4.48}, "fit": "2 cells of Nb₂O₅(100) on 6 of MoSe₂(0001), with [001] along [1-100], in 56.9 Å² and 156 atoms; the film is strained by +3.4% and +2.0% in the plane and −1.9% along its normal", "values": {"valence_offset_eV": -2.91, "conduction_offset_eV": -0.2, "work_of_separation_J_per_m2": 0.41, "shortest_distance_across_A": 3.03, "interface_dipole_eV": 0.29, "alignment": "staggered (type II), with the lower conduction edge in Nb₂O₅ and the higher valence edge in MoSe₂"}, "standard_errors": {}, "definitions": {"valence_offset_eV": "The film's valence edge less the substrate's.", "conduction_offset_eV": "The film's conduction edge less the substrate's.", "work_of_separation_J_per_m2": "The energy to part the interface into two relaxed slabs, with the film still strained.", "shortest_distance_across_A": "The shortest distance between an atom of the substrate and one of the film.", "interface_dipole_eV": "How far joining raises the film's levels against the substrate's, from where a common vacuum level puts them."}, "search": ["the learned potential PET-MAD, with D3's dispersion, relaxed 32 placings, and has a work of separation of 0.50 J/m² for this one", "MoSe₂ ends, before relaxing and in one cell of its face, in Se, Mo at 1.7 Å", "Nb₂O₅ ends, before relaxing and in one cell of its face, in O₂, Nb₂ at 0.8 Å, O₂ at 1.2 Å, O₂ at 2.5 Å"], "other_endings": [], "bonding": "shortest distance across 3.03 Å (O–Se, the film's atom first); contacts within 1.17 times their covalent radii and 0.7 Å of both atoms' shortest: Nb–Se 1.8 per nm² at 3.31 Å", "structure": {"cell_A": [[0.0, 5.733, 0.0], [-9.93, 0.0, 0.0], [0.0, 0.0, 56.0]], "symbols": "Se Mo Se Se Mo Se Se Mo Se Se Mo Se Se Mo Se Se Mo Se Se Mo Se Se Mo Se Se Mo Se Se Mo Se Se Mo Se Se Mo Se Se Mo Se Se Mo Se Se Mo Se Se Mo Se Se Mo Se Se Mo Se Se Mo Se Se Mo Se Se Mo Se Se Mo Se Se Mo Se Se Mo Se O O Nb Nb O O O O O O Nb Nb O O O O Nb Nb O O O O O O Nb Nb O O O O Nb Nb O O O O O O Nb Nb O O O O Nb Nb O O O O O O Nb Nb O O O O Nb Nb O O O O O O Nb Nb O O O O Nb Nb O O O O O O Nb Nb O O", "substrate_atoms": 72, "positions_from_the_learned_potential_A": [[-4.96, 0.96, 6.57], [-6.62, 1.91, 8.22], [-4.96, 0.95, 9.87], [-6.62, 1.91, 13.16], [-4.96, 0.96, 14.82], [-6.62, 1.91, 16.48], [-4.96, 0.96, 19.72], [-6.62, 1.91, 21.38], [-4.96, 0.96, 23.04], [-6.6, 1.92, 26.29], [-4.94, 0.96, 27.94], [-6.61, 1.91, 29.59], [-6.62, 3.82, 6.57], [-8.27, 4.78, 8.22], [-6.62, 3.82, 9.87], [-8.27, 4.78, 13.16], [-6.62, 3.82, 14.82], [-8.27, 4.78, 16.48], [-6.62, 3.82, 19.72], [-8.27, 4.78, 21.38], [-6.62, 3.82, 23.04], [-8.25, 4.78, 26.28], [-6.6, 3.82, 27.95], [-8.27, 4.78, 29.6], [-1.65, 0.96, 6.57], [-3.31, 1.91, 8.22], [-1.65, 0.95, 9.87], [-3.31, 1.91, 13.16], [-1.66, 0.96, 14.82], [-3.31, 1.91, 16.48], [-1.66, 0.96, 19.72], [-3.31, 1.91, 21.38], [-1.66, 0.96, 23.04], [-3.29, 1.91, 26.28], [-1.63, 0.96, 27.93], [-3.28, 1.92, 29.6], [-3.31, 3.82, 6.57], [-4.96, 4.78, 8.22], [-3.31, 3.82, 9.87], [-4.96, 4.78, 13.16], [-3.31, 3.82, 14.82], [-4.96, 4.78, 16.48], [-3.31, 3.82, 19.72], [-4.96, 4.78, 21.38], [-3.31, 3.82, 23.04], [-4.95, 4.78, 26.29], [-3.28, 3.82, 27.93], [-4.93, 4.78, 29.57], [-8.27, 0.96, 6.57], [-9.93, 1.91, 8.22], [-8.27, 0.95, 9.87], [0.0, 1.91, 13.16], [-8.27, 0.96, 14.82], [0.0, 1.91, 16.48], [-8.27, 0.96, 19.72], [0.0, 1.91, 21.38], [-8.27, 0.96, 23.04], [-9.91, 1.92, 26.28], [-8.26, 0.96, 27.93], [-9.91, 1.92, 29.56], [-9.93, 3.82, 6.57], [-1.65, 4.78, 8.22], [-9.93, 3.82, 9.87], [-1.66, 4.78, 13.16], [0.0, 3.82, 14.82], [-1.66, 4.78, 16.48], [0.0, 3.82, 19.72], [-1.66, 4.78, 21.38], [0.0, 3.82, 23.04], [-1.63, 4.78, 26.27], [-9.91, 3.83, 27.93], [-1.63, 4.79, 29.58], [-0.49, 3.5, 49.43], [-5.29, 0.64, 49.43], [-1.54, 5.16, 48.71], [-4.24, 2.3, 48.71], [-2.86, 0.73, 48.75], [-2.91, 3.59, 48.74], [-4.77, 2.2, 46.9], [-1.01, 5.07, 46.91], [-3.16, 0.28, 45.57], [-2.62, 3.15, 45.57], [-4.12, 1.72, 45.16], [-1.65, 4.59, 45.16], [-5.03, 3.73, 44.4], [-0.74, 0.86, 44.41], [-3.23, 1.95, 43.31], [-2.55, 4.83, 43.32], [-4.13, 3.95, 42.55], [-1.64, 1.08, 42.55], [-5.07, 5.42, 42.16], [-0.71, 2.56, 42.16], [-2.31, 0.56, 40.83], [-3.47, 3.42, 40.84], [-0.7, 4.29, 39.51], [-5.07, 1.42, 39.51], [-1.65, 0.02, 39.12], [-4.13, 2.89, 39.12], [-2.55, 2.02, 38.36], [-3.23, 4.88, 38.36], [-0.74, 0.26, 37.25], [-5.05, 3.13, 37.26], [-1.65, 2.26, 36.52], [-4.12, 5.12, 36.52], [-2.63, 3.7, 36.1], [-3.15, 0.83, 36.1], [-4.79, 4.64, 34.78], [-1.0, 1.78, 34.76], [-2.93, 3.23, 32.96], [-2.86, 0.36, 32.96], [-4.24, 4.54, 33.0], [-1.56, 1.68, 32.98], [-5.28, 0.47, 32.27], [-0.51, 3.35, 32.24], [-5.45, 3.5, 49.43], [-0.32, 0.64, 49.43], [-6.5, 5.16, 48.71], [-9.21, 2.3, 48.71], [-7.83, 0.73, 48.75], [-7.88, 3.59, 48.74], [-9.73, 2.2, 46.9], [-5.97, 5.07, 46.91], [-8.12, 0.28, 45.57], [-7.58, 3.15, 45.57], [-9.09, 1.72, 45.16], [-6.62, 4.59, 45.16], [-0.07, 3.73, 44.4], [-5.71, 0.86, 44.41], [-8.19, 1.95, 43.31], [-7.52, 4.83, 43.32], [-9.1, 3.95, 42.55], [-6.61, 1.08, 42.55], [-0.1, 5.42, 42.16], [-5.67, 2.56, 42.16], [-7.27, 0.56, 40.83], [-8.43, 3.42, 40.84], [-5.67, 4.29, 39.51], [-0.11, 1.42, 39.51], [-6.61, 0.02, 39.12], [-9.1, 2.89, 39.12], [-7.52, 2.02, 38.36], [-8.19, 4.88, 38.36], [-5.7, 0.26, 37.26], [-0.08, 3.13, 37.26], [-6.62, 2.26, 36.51], [-9.09, 5.12, 36.51], [-7.6, 3.7, 36.1], [-8.12, 0.83, 36.1], [-9.73, 4.66, 34.75], [-5.98, 1.78, 34.75], [-7.89, 3.24, 32.93], [-7.84, 0.38, 32.93], [-9.21, 4.55, 32.95], [-6.52, 1.68, 32.96], [-0.34, 0.48, 32.22], [-5.45, 3.34, 32.25]], "relaxed_positions_A": [[-4.96, 0.96, 6.57], [-6.62, 1.91, 8.22], [-4.96, 0.95, 9.87], [-6.62, 1.91, 13.16], [-4.96, 0.96, 14.82], [-6.62, 1.91, 16.48], [-4.96, 0.96, 19.72], [-6.62, 1.91, 21.38], [-4.96, 0.96, 23.04], [-6.59, 1.89, 26.3], [-4.94, 0.94, 27.95], [-6.61, 1.88, 29.61], [-6.62, 3.82, 6.57], [-8.27, 4.78, 8.22], [-6.62, 3.82, 9.87], [-8.27, 4.78, 13.16], [-6.62, 3.82, 14.82], [-8.27, 4.78, 16.48], [-6.62, 3.82, 19.72], [-8.27, 4.78, 21.38], [-6.62, 3.82, 23.04], [-8.24, 4.75, 26.29], [-6.6, 3.8, 27.97], [-8.27, 4.75, 29.62], [-1.65, 0.96, 6.57], [-3.31, 1.91, 8.22], [-1.65, 0.95, 9.87], [-3.31, 1.91, 13.16], [-1.66, 0.96, 14.82], [-3.31, 1.91, 16.48], [-1.66, 0.96, 19.72], [-3.31, 1.91, 21.38], [-1.66, 0.96, 23.04], [-3.3, 1.88, 26.27], [-1.63, 0.93, 27.92], [-3.27, 1.89, 29.6], [-3.31, 3.82, 6.57], [-4.96, 4.78, 8.22], [-3.31, 3.82, 9.87], [-4.96, 4.78, 13.16], [-3.31, 3.82, 14.82], [-4.96, 4.78, 16.48], [-3.31, 3.82, 19.72], [-4.96, 4.78, 21.38], [-3.31, 3.82, 23.04], [-4.95, 4.76, 26.29], [-3.28, 3.79, 27.92], [-4.91, 4.75, 29.58], [-8.27, 0.96, 6.57], [-9.93, 1.91, 8.22], [-8.27, 0.95, 9.87], [0.0, 1.91, 13.16], [-8.27, 0.96, 14.82], [0.0, 1.91, 16.48], [-8.27, 0.96, 19.72], [0.0, 1.91, 21.38], [-8.27, 0.96, 23.04], [-9.9, 1.89, 26.27], [-8.26, 0.93, 27.94], [-9.91, 1.9, 29.56], [-9.93, 3.82, 6.57], [-1.65, 4.78, 8.22], [-9.93, 3.82, 9.87], [-1.66, 4.78, 13.16], [0.0, 3.82, 14.82], [-1.66, 4.78, 16.48], [0.0, 3.82, 19.72], [-1.66, 4.78, 21.38], [0.0, 3.82, 23.04], [-1.63, 4.75, 26.26], [-9.91, 3.8, 27.93], [-1.64, 4.76, 29.58], [-0.5, 3.53, 49.41], [-5.3, 0.67, 49.4], [-1.55, 5.19, 48.69], [-4.25, 2.33, 48.68], [-2.87, 0.76, 48.72], [-2.92, 3.62, 48.72], [-4.78, 2.23, 46.88], [-1.02, 5.1, 46.88], [-3.17, 0.31, 45.55], [-2.63, 3.18, 45.54], [-4.13, 1.75, 45.14], [-1.66, 4.62, 45.14], [-5.04, 3.76, 44.38], [-0.75, 0.89, 44.39], [-3.24, 1.98, 43.29], [-2.56, 4.86, 43.29], [-4.14, 3.98, 42.53], [-1.65, 1.11, 42.53], [-5.08, 5.45, 42.14], [-0.72, 2.59, 42.14], [-2.32, 0.59, 40.81], [-3.48, 3.45, 40.82], [-0.71, 4.32, 39.49], [-5.08, 1.45, 39.49], [-1.66, 0.05, 39.1], [-4.14, 2.92, 39.1], [-2.56, 2.05, 38.33], [-3.24, 4.91, 38.34], [-0.75, 0.29, 37.24], [-5.05, 3.16, 37.24], [-1.66, 2.27, 36.48], [-4.14, 5.14, 36.48], [-2.63, 3.72, 36.08], [-3.16, 0.85, 36.08], [-4.8, 4.66, 34.76], [-1.0, 1.8, 34.75], [-2.93, 3.24, 32.95], [-2.88, 0.38, 32.99], [-4.25, 4.56, 32.96], [-1.57, 1.69, 32.96], [-5.28, 0.49, 32.26], [-0.52, 3.36, 32.23], [-5.46, 3.53, 49.41], [-0.33, 0.67, 49.4], [-6.51, 5.19, 48.69], [-9.22, 2.33, 48.68], [-7.84, 0.76, 48.72], [-7.89, 3.62, 48.72], [-9.74, 2.23, 46.88], [-5.98, 5.1, 46.88], [-8.13, 0.31, 45.55], [-7.59, 3.18, 45.54], [-9.1, 1.75, 45.14], [-6.63, 4.62, 45.14], [-0.08, 3.76, 44.38], [-5.72, 0.89, 44.39], [-8.2, 1.98, 43.29], [-7.53, 4.86, 43.29], [-9.11, 3.98, 42.53], [-6.62, 1.11, 42.53], [-0.11, 5.45, 42.14], [-5.68, 2.59, 42.14], [-7.28, 0.59, 40.81], [-8.44, 3.45, 40.82], [-5.68, 4.32, 39.49], [-0.12, 1.45, 39.49], [-6.62, 0.05, 39.1], [-9.1, 2.92, 39.1], [-7.53, 2.05, 38.33], [-8.2, 4.91, 38.34], [-5.71, 0.29, 37.24], [-0.09, 3.16, 37.24], [-6.62, 2.27, 36.47], [-9.11, 5.13, 36.47], [-7.6, 3.72, 36.08], [-8.13, 0.85, 36.08], [-9.74, 4.67, 34.73], [-6.0, 1.8, 34.73], [-7.9, 3.25, 32.93], [-7.85, 0.39, 32.91], [-9.21, 4.56, 32.91], [-6.53, 1.69, 32.91], [-0.36, 0.49, 32.23], [-5.47, 3.36, 32.26]], "largest_force_eV_per_A": 0.05}, "run_times": ["structure search with the learned potential PET-MAD and D3 (156 atoms): 263 s on 16 vCPUs (AMD EPYC).", "r²SCAN+rVV10 potentials and edges of a bulk crystal in our DFT code, 2 runs (6 to 14 atoms): 5 to 8 s each on 16 vCPUs (AMD EPYC, Intel Xeon).", "HSE06 band edges of a bulk crystal in our DFT code, 2 runs (6 to 14 atoms): 9 to 19 s each on 16 vCPUs (AMD EPYC, Intel Xeon).", "r²SCAN+rVV10 relaxation of a slab in our DFT code, 3 runs (72 to 156 atoms): 106 to 811 s each on 16 vCPUs (AMD EPYC).", "r²SCAN+rVV10 single point of a slab in our DFT code, 3 runs (72 to 156 atoms): 48 to 156 s each on 16 vCPUs (AMD EPYC, Intel Xeon)."]}